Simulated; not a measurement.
{"material": "Au2Be", "structure_type": "space group I4/mmm", "space_group": "I4/mmm (139)", "method": "Plane-wave PAW DFT in our DFT code, on a perfect, fully ordered crystal. r²SCAN, PBEsol and RPBE each relaxed it at 0 K within its space group, and searched its primitive cell for a lower electronic or magnetic state. Each keeps its own lattice. The main method is r²SCAN, whose lattice and moments any further method takes, with no such search. Spin–orbit coupling is left out unless it's named. The values are thermal means at 295 K over the interpolated bands' Fermi surface, of both spins. ρλ is the resistivity times the mean free path if every state has the same path, and at equal specularity and reflection a lower one usually means that walls and grain boundaries cost less. Its mean is that of the mean conductivity. The ballistic conductance is per area of the named plane. Sheets are counted in the double-zone scheme where the space group sticks bands together. These values have no lab check of their own.", "conventional_cell_by_method": {"r²SCAN": {"a_A": 2.8958, "c_A": 10.2656}, "PBEsol": {"a_A": 2.8986, "c_A": 9.9947}, "RPBE": {"a_A": 2.9398, "c_A": 10.4171}}, "primitive_cell_in_r²SCAN": {"vectors_A": [[-1.4479, 1.4479, 5.1328], [1.4479, -1.4479, 5.1328], [1.4479, 1.4479, -5.1328]], "fractional_sites": [["Au", 0.3583, 0.3583, 0.0], ["Au", 0.6417, 0.6417, 0.0], ["Be", 0.0, 0.0, 0.0]]}, "by_method": {"r²SCAN": {"rho_lambda_1e-16_ohm_m2": {"along a": 8.7, "along c": 8.62, "mean": 8.67}, "ballistic_conductance_1e15_S_m2": {"(001)": 0.847, "(100)": 0.87, "(110)": 0.842, "(101)": 0.86, "(111)": 0.859, "mean over all planes": 0.865}, "area_of_both_spins_per_A2": 35.3, "mean_speed_1e5_m_s": 13.3, "states_per_eV_and_atom": 0.243}, "PBEsol": {"rho_lambda_1e-16_ohm_m2": {"along a": 8.65, "along c": 8.63, "mean": 8.64}, "ballistic_conductance_1e15_S_m2": {"(001)": 0.852, "(100)": 0.872, "(110)": 0.857, "(101)": 0.861, "(111)": 0.868, "mean over all planes": 0.868}, "area_of_both_spins_per_A2": 35.4, "mean_speed_1e5_m_s": 12.8, "states_per_eV_and_atom": 0.244}, "RPBE": {"rho_lambda_1e-16_ohm_m2": {"along a": 9.0, "along c": 8.97, "mean": 8.99}, "ballistic_conductance_1e15_S_m2": {"(001)": 0.815, "(100)": 0.84, "(110)": 0.811, "(101)": 0.831, "(111)": 0.828, "mean over all planes": 0.834}, "area_of_both_spins_per_A2": 34.0, "mean_speed_1e5_m_s": 12.3, "states_per_eV_and_atom": 0.266}, "r²SCAN with spin–orbit coupling": {"rho_lambda_1e-16_ohm_m2": {"along a": 9.03, "along c": 9.29, "mean": 9.12}, "ballistic_conductance_1e15_S_m2": {"(001)": 0.792, "(100)": 0.833, "(110)": 0.807, "(101)": 0.822, "(111)": 0.823, "mean over all planes": 0.823}, "area_of_both_spins_per_A2": 33.5, "mean_speed_1e5_m_s": 12.7, "states_per_eV_and_atom": 0.246}, "LAK": {"rho_lambda_1e-16_ohm_m2": {"along a": 8.71, "along c": 8.81, "mean": 8.75}, "ballistic_conductance_1e15_S_m2": {"(001)": 0.834, "(100)": 0.869, "(110)": 0.835, "(101)": 0.859, "(111)": 0.852, "mean over all planes": 0.858}, "area_of_both_spins_per_A2": 35.0, "mean_speed_1e5_m_s": 13.4, "states_per_eV_and_atom": 0.242}, "TASK": {"rho_lambda_1e-16_ohm_m2": {"along a": 8.97, "along c": 8.78, "mean": 8.9}, "ballistic_conductance_1e15_S_m2": {"(001)": 0.832, "(100)": 0.847, "(110)": 0.816, "(101)": 0.838, "(111)": 0.834, "mean over all planes": 0.843}, "area_of_both_spins_per_A2": 34.3, "mean_speed_1e5_m_s": 14.3, "states_per_eV_and_atom": 0.222}, "HSE06": {"rho_lambda_1e-16_ohm_m2": {"along a": 8.6, "along c": 8.64, "mean": 8.61}, "ballistic_conductance_1e15_S_m2": {"(001)": 0.842, "(100)": 0.876, "(110)": 0.85, "(101)": 0.866, "(111)": 0.866, "mean over all planes": 0.871}, "area_of_both_spins_per_A2": 35.5, "mean_speed_1e5_m_s": 14.7, "states_per_eV_and_atom": 0.22}}, "no_result": {"r²SCAN in VASP": "It stopped with an error."}, "mean_rho_lambda": {"range_across_methods_as_percent_of_their_mean": 5.7, "over_copper's_in_the_same_functional": {"r²SCAN": 1.32, "PBEsol": 1.33, "RPBE": 1.3, "r²SCAN with spin–orbit coupling": 1.38, "LAK": 1.33, "TASK": 1.35, "HSE06": 1.31}}, "sheets_in_r²SCAN_at_0_K_with_at_least_1_percent_of_the_area": [{"copies": 1, "form": "open", "percent_of_the_area": 47.0, "mean_speed_1e5_m_s": 13.1}, {"copies": 2, "form": "open", "percent_of_the_area": 36.0, "mean_speed_1e5_m_s": 12.9}, {"copies": 1, "form": "closed, around electrons", "percent_of_the_area": 16.0, "mean_speed_1e5_m_s": 14.8}], "percent_of_the_projected_states_within_0.1_eV_of_the_Fermi_level_in_r²SCAN": {"Au s": 27, "Au p": 23, "Au d": 22, "Be s": 11, "Be p": 18}, "run_times": ["r²SCAN relaxation of the crystal, with a search for lower electronic states, in our DFT code (3 atoms): 310 s on 32 vCPUs (AMD EPYC 9755).", "PBEsol relaxation of the crystal, with a search for lower electronic states, in our DFT code (3 atoms): 274 s on 32 vCPUs (Intel Xeon).", "RPBE relaxation of the crystal, with a search for lower electronic states, in our DFT code (3 atoms): 218 s on 32 vCPUs (AMD EPYC 9755).", "r²SCAN Fermi surface, in our DFT code (3 atoms): 35 s on 16 vCPUs (Intel Xeon 6975P-C).", "PBEsol Fermi surface, in our DFT code (3 atoms): 19 s on 16 vCPUs (Intel Xeon 6975P-C).", "RPBE Fermi surface, in our DFT code (3 atoms): 16 s on 16 vCPUs (Intel Xeon 6975P-C).", "r²SCAN with spin–orbit coupling Fermi surface, in our DFT code (3 atoms): 52 s on 16 vCPUs (Intel Xeon 6975P-C).", "LAK Fermi surface, in our DFT code (3 atoms): 32 s on 16 vCPUs (AMD EPYC 9755).", "TASK Fermi surface, in our DFT code (3 atoms): 27 s on 16 vCPUs (Intel Xeon 6975P-C).", "HSE06 Fermi surface, in our DFT code (3 atoms): 39 s on 16 vCPUs (Intel Xeon 6975P-C)."]}